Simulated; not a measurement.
{"formula": "K2YIO6", "space_group": "Fm-3m", "property": "band gap", "method": {"name": "HSE06, without phonons or spin–orbit coupling, but for the values that name the coupling", "program": "dft", "known_error": "In our tests on crystals other than halides to which it gave 4 to 6 eV, HSE06 missed 14 measured band gaps by 0.4 eV on average, nearly always too narrow, and 28 edges of absorption by as much, either way."}, "notes": ["The change that spin–orbit coupling makes to the gap is from HSE06 made self-consistent with it."], "structure": {"cell": {"a": 8.226}, "sites": [["K", "8c", 0.25, 0.25, 0.25], ["Y", "4a", 0, 0, 0], ["I", "4b", 0.5, 0.5, 0.5], ["O", "24e", 0.2717, 0, 0]], "relaxed_in": "r²SCAN", "starting_structure": "a guess, made by putting other elements into another crystal's structure, and relaxing or resizing it with learned potentials"}, "values": {"band_gap_eV": 4.25, "gap_type": "indirect, but nearly direct", "valence_top_at": "Γ", "conduction_bottom_at": "X", "least_direct_gap_eV": 4.28, "least_direct_gap_at": "X", "band_gap_with_spin_orbit_eV": 4.25, "gap_type_with_spin_orbit": "indirect", "least_direct_gap_with_spin_orbit_eV": 4.29}, "ground_state": {"method": "r²SCAN", "program": "dft", "energy_above_hull_meV_per_atom": 0, "band_gap_eV": 3.08, "band_gap_with_spin_orbit_eV": 3.09, "magnetic_order": "none"}, "run_times": {"this_property": ["HSE06 single point (10 atoms, 4×4×4 k-mesh): 10 s on 16 vCPUs (AMD EPYC).", "HSE06 single point with band energies (10 atoms, 3×3×3 k-mesh, bands at 1 k-point): 4 s on 16 vCPUs (AMD EPYC).", "HSE06+SOC single point with band energies (10 atoms, 3×3×3 k-mesh, bands at 1 k-point): 18 s on 16 vCPUs (AMD EPYC).", "Together these used 8.5 vCPU-minutes."]}}